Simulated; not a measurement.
{"material": "Pnma CaSnO₃(010) on P-3m1 CaMg₂Sb₂(0001)", "family": "junctions of semiconductors and insulators", "design": {"substrate": "CaMg2Sb2", "film": "CaSnO3", "fit": 1}, "method": "One abrupt interface between two stoichiometric slabs in vacuum, at 0 K, with the film strained to the substrate. Indices are on the axes of each space group's standard setting. Each crystal was relaxed beforehand in r²SCAN+rVV10 in VASP. The learned potential PET-MAD ranked its faces and endings, and with D3 chose the arrangement, and but for magnetic metals and some other magnets set the film's thinning and inner displacements and each slab's far face, which DFT holds as they are. r²SCAN+rVV10 in our DFT code (PAW, 480 eV, dipole correction) relaxed up to 6 Å on each side of the interface, and the same atoms of each slab alone, for up to three pairs of endings. The values are those of the pair with the highest work of separation less the cost of its two cuts, which is the potential's less what the bare slabs gain in DFT. Band edges are those of the unstrained bulk crystals in HSE06, plus any spin–orbit shift from r²SCAN in VASP, lined up by the atoms' potentials in each slab's middle, and followed to the interface along any field there.", "check_against_measurements": {"summary": "The valence offsets were compared with published measurements on 103 pairs, whatever face was measured, and the conduction offsets on 40, many of them derived from measured gaps. They were 0.91 and 0.93 eV off (root mean square). Half of the valence offsets were within 0.38 eV, but 19 missed by over 1 eV, and the worst by 3.9 eV. Sorted afterwards, those with a face that is said to be made neutral by a partly filled plane, or with a warning of a field, did no better than predicting no change, and those with a gap of over 6 eV were about 1.2 eV off. The work and the dipole are unchecked. About a fifth of the library was added after this comparison: most of its magnets, ordered alloys and semimetals, every crystal of over 24 atoms, and those with Pr, Nd or a noble gas.", "properties": {"valence offset": {"bar": "missed, with a mean error in a change of 0.92 eV, against a bar of 0.35 and 1.76 for predicting no change", "least_change_taken_as_resolved": "0.95 eV"}, "conduction offset": {"bar": "missed, with a mean error in a change of 0.70 eV, against a bar of 0.35 and 1.42 for predicting no change", "least_change_taken_as_resolved": "0.95 eV"}}}, "warnings": ["Nothing tests how far the two crystals would react in time, or whether this interface could be grown. Other faces, endings or oxygen contents can give very different values."], "caution": "Some of these results are doubtful; see the notes after them.", "substrate": {"formula": "CaMg2Sb2", "space_group": "P-3m1", "lattice_lengths_A": [4.652, 4.652, 7.538], "face": "(0001)", "cells_in_the_ending": 1, "outer_planes_before_relaxing": "Mg, Sb at 0.9 Å, Ca at 2.8 Å", "on_the_relaxed_bare_face": "each element's outermost atom lies at a depth of 0.0 Å for Mg, 0.6 Å for Sb and 2.6 Å for Ca", "hse06_gap_eV": 1.17, "r2scan_rvv10_gap_without_spin_orbit_coupling_eV": 1.15, "spin_orbit_coupling_included": true, "bare_ionisation_energy_eV": 3.88, "bare_electron_affinity_eV": 2.7}, "film": {"formula": "CaSnO3", "space_group": "Pnma", "lattice_lengths_A": [5.683, 7.885, 5.51], "face": "(010)", "cells_in_the_ending": 1, "outer_planes_before_relaxing": "O₂, Sn₂ at 0.4 Å, O₂ at 0.9 Å, Ca₂O₂ at 2.4 Å", "on_the_relaxed_bare_face": "each element's outermost atom lies at a depth of 0.0 Å for O, 0.5 Å for Sn and 2.4 Å for Ca", "note": "The lattice lengths are the unstrained crystal's, and the bare levels the strained film's.", "hse06_gap_eV": 4.21, "r2scan_rvv10_gap_without_spin_orbit_coupling_eV": 3.25, "spin_orbit_coupling_included": true, "bare_ionisation_energy_eV": 7.54, "bare_electron_affinity_eV": 3.34}, "fit": "3 cells of CaSnO₃(010) on 5 of CaMg₂Sb₂(0001), with [101] along [1-100], in 93.7 Å² and 225 atoms; the film is strained by +2.4% and −2.6% in the plane and +0.2% along its normal", "values": {"valence_offset_eV": -3.53, "conduction_offset_eV": -0.5, "work_of_separation_J_per_m2": 2.01, "shortest_distance_across_A": 1.97, "interface_dipole_eV": 0.14, "alignment": "staggered (type II), with the lower conduction edge in CaSnO₃ and the higher valence edge in CaMg₂Sb₂"}, "standard_errors": {}, "definitions": {"valence_offset_eV": "The film's valence edge less the substrate's.", "conduction_offset_eV": "The film's conduction edge less the substrate's.", "work_of_separation_J_per_m2": "The energy to part the interface into two relaxed slabs, with the film still strained.", "shortest_distance_across_A": "The shortest distance between an atom of the substrate and one of the film.", "interface_dipole_eV": "How far joining raises the film's levels against the substrate's, from where a common vacuum level puts them."}, "search": ["the learned potential PET-MAD, with D3's dispersion, relaxed 32 placings of 2 pairs of endings, and has a work of separation of 2.04 J/m² for this one", "CaMg₂Sb₂ ends, before relaxing and in one cell of its face, in Mg, Sb at 0.9 Å, Ca at 2.8 Å", "CaSnO₃ ends, before relaxing and in one cell of its face, in O₂, Sn₂ at 0.4 Å, O₂ at 0.9 Å, Ca₂O₂ at 2.4 Å"], "other_endings": ["in the same DFT with CaSnO₃ ending in Ca₂O₂, O₂ at 1.5 Å, Sn₂ at 2.0 Å, O₂ at 2.4 Å, which ranks 0.74 J/m² behind: valence offset −4.33 eV, conduction offset −1.29 eV, dipole −2.12 eV and work of separation 1.27 J/m², with a bare ionisation energy of 6.08 eV for CaSnO₃ and O–Mg nearest across (its joined cell's furthest atom, of Mg, moved 1.81 Å; less sure, for a field in a slab and a rearranged joined cell)"], "bonding": "shortest distance across 1.97 Å (O–Mg, the film's atom first); contacts within 1.17 times their covalent radii and 0.7 Å of both atoms' shortest: O–Mg 12.8 per nm² at 1.97–2.21 Å, Sn–Sb 6.4 per nm² at 2.94–3.10 Å", "structure": {"cell_A": [[0.0, 8.057, 0.0], [-11.63, -4.029, 0.0], [0.0, 0.0, 53.76]], "symbols": "Mg Sb Ca Sb Mg Mg Sb Ca Sb Mg Mg Sb Ca Sb Mg Mg Sb Ca Sb Mg Mg Sb Ca Sb Mg Mg Sb Ca Sb Mg Mg Sb Ca Sb Mg Mg Sb Ca Sb Mg Mg Sb Ca Sb Mg Mg Sb Ca Sb Mg Mg Sb Ca Sb Mg Mg Sb Ca Sb Mg Mg Sb Ca Sb Mg Mg Sb Ca Sb Mg Mg Sb Ca Sb Mg Ca Ca O O O O Sn Sn O O Ca Ca O O O O Sn Sn O O Ca Ca O O O O Sn Sn O O Ca Ca O O O O Sn Sn O O Ca Ca O O O O Sn Sn O O Ca Ca O O O O Sn Sn O O Ca Ca O O O O Sn Sn O O Ca Ca O O O O Sn Sn O O Ca Ca O O O O Sn Sn O O Ca Ca O O O O Sn Sn O O Ca Ca O O O O Sn Sn O O Ca Ca O O O O Sn Sn O O Ca Ca O O O O Sn Sn O O Ca Ca O O O O Sn Sn O O Ca Ca O O O O Sn Sn O O", "substrate_atoms": 75, "positions_from_the_learned_potential_A": [[-6.98, 1.35, 6.89], [-9.3, 2.69, 7.49], [-9.3, 0.0, 9.44], [-6.98, 1.34, 11.27], [-9.3, 2.69, 12.2], [-6.98, 1.34, 14.18], [-9.3, 2.69, 15.1], [-9.3, 0.0, 16.96], [-6.98, 1.34, 18.81], [-9.3, 2.69, 19.74], [-6.98, 1.34, 21.71], [-9.32, 2.68, 22.6], [-9.29, -0.08, 24.41], [-7.32, 1.53, 26.16], [-10.45, 3.17, 27.77], [-2.33, 1.35, 6.89], [-4.65, 2.69, 7.49], [-4.65, 0.0, 9.44], [-2.33, 1.34, 11.27], [-4.65, 2.69, 12.2], [-2.33, 1.34, 14.18], [-4.65, 2.69, 15.1], [-4.65, 0.0, 16.96], [-2.33, 1.34, 18.81], [-4.65, 2.69, 19.74], [-2.33, 1.34, 21.71], [-4.64, 2.68, 22.64], [-4.69, 0.08, 24.52], [-2.41, 1.43, 26.65], [-5.05, 2.94, 26.93], [-4.65, 5.38, 6.89], [-6.98, -1.34, 7.49], [-6.97, 4.03, 9.44], [-4.65, 5.37, 11.27], [-6.98, -1.34, 12.2], [-4.65, 5.37, 14.18], [-6.98, -1.34, 15.1], [-6.98, 4.03, 16.96], [-4.65, 5.37, 18.81], [-6.98, -1.34, 19.74], [-4.65, 5.37, 21.71], [-6.96, -1.32, 22.59], [-6.94, 4.07, 24.3], [-4.65, 5.56, 26.16], [-6.59, -0.92, 27.66], [-9.31, -2.68, 6.89], [-0.0, 2.69, 7.49], [-11.63, -4.03, 9.44], [-9.3, -2.69, 11.27], [0.0, 2.69, 12.2], [-9.3, -2.69, 14.18], [0.0, 2.69, 15.1], [0.0, 0.0, 16.96], [-9.3, -2.69, 18.81], [0.0, 2.69, 19.74], [-9.3, -2.69, 21.71], [-0.02, 2.66, 22.65], [-11.62, 3.97, 24.53], [-9.02, -2.9, 26.16], [-10.19, -0.86, 27.66], [-0.0, 5.38, 6.89], [-2.33, 6.72, 7.49], [-2.32, 4.03, 9.44], [-11.63, 1.34, 11.27], [-2.33, 6.71, 12.2], [-11.63, 1.34, 14.18], [-2.33, 6.71, 15.1], [-2.33, 4.03, 16.96], [-11.63, 1.34, 18.81], [-2.33, 6.71, 19.74], [-11.63, 1.34, 21.71], [-2.33, 6.72, 22.65], [-2.35, 4.04, 24.56], [-11.61, 1.16, 26.16], [-2.44, 6.78, 27.67], [-10.0, 3.56, 46.67], [-5.92, 3.31, 46.68], [-8.65, -2.64, 46.87], [-8.01, 0.72, 46.87], [-7.72, 3.22, 45.27], [-6.25, 5.77, 45.28], [-8.19, 1.23, 44.91], [-8.16, -2.83, 44.9], [-8.63, -0.8, 44.51], [-10.12, -3.29, 44.49], [-6.49, -0.95, 42.92], [-10.29, -1.02, 42.91], [-7.63, 4.99, 42.93], [-8.45, 1.76, 42.93], [-10.11, -3.23, 41.41], [-8.56, -0.8, 41.36], [-8.18, -2.82, 40.96], [-8.18, 1.21, 40.96], [-6.25, 5.65, 40.51], [-7.8, 3.22, 40.55], [-9.87, 3.37, 38.98], [-6.08, 3.45, 38.98], [-8.74, -2.57, 38.98], [-7.91, 0.66, 38.98], [-7.8, 3.22, 37.41], [-6.25, 5.65, 37.45], [-8.18, 1.21, 37.01], [-8.18, -2.82, 37.01], [-8.57, -0.8, 36.6], [-10.11, -3.23, 36.56], [-6.49, -0.95, 35.03], [-10.28, -1.04, 35.03], [-7.62, 4.98, 35.03], [-8.45, 1.76, 35.03], [-10.12, -3.25, 33.47], [-8.6, -0.79, 33.39], [-8.19, -2.82, 33.06], [-8.19, 1.23, 33.06], [-6.27, 5.67, 32.6], [-7.8, 3.23, 32.68], [-9.89, 3.38, 31.09], [-6.07, 3.34, 31.16], [-8.65, -2.52, 31.04], [-7.95, 0.77, 31.02], [-7.84, 3.27, 29.65], [-6.3, 5.78, 29.28], [-7.99, 1.34, 29.01], [-8.25, 5.18, 29.04], [-8.5, -0.72, 28.68], [-10.27, -3.33, 28.97], [-6.13, -0.47, 46.67], [-2.04, 7.34, 46.68], [-4.78, 1.39, 46.87], [-4.14, 4.75, 46.87], [-3.85, -0.81, 45.27], [-2.37, 1.74, 45.28], [-4.32, 5.26, 44.91], [-4.29, 1.2, 44.9], [-4.75, 3.23, 44.51], [-6.24, 0.74, 44.49], [-2.62, 3.08, 42.92], [-6.41, 3.01, 42.91], [-3.75, 0.96, 42.93], [-4.57, 5.79, 42.93], [-6.24, 0.8, 41.41], [-4.69, 3.23, 41.36], [-4.3, 1.21, 40.96], [-4.3, 5.24, 40.96], [-2.37, 1.62, 40.51], [-3.92, -0.81, 40.55], [-6.0, -0.66, 38.98], [-2.21, -0.57, 38.98], [-4.86, 1.46, 38.98], [-4.03, 4.69, 38.98], [-3.92, -0.81, 37.41], [-2.37, 1.62, 37.45], [-4.3, 5.24, 37.01], [-4.3, 1.21, 37.01], [-4.69, 3.23, 36.6], [-6.24, 0.8, 36.56], [-2.61, 3.08, 35.03], [-6.4, 2.99, 35.03], [-3.74, 0.96, 35.03], [-4.58, 5.79, 35.03], [-6.25, 0.77, 33.48], [-4.73, 3.23, 33.4], [-4.3, 1.18, 33.08], [-4.35, 5.25, 33.07], [-2.38, 1.7, 32.78], [-3.91, -0.83, 32.66], [-6.1, -0.65, 31.08], [-2.18, -0.71, 31.16], [-4.84, 1.38, 31.12], [-4.13, 4.76, 31.05], [-3.7, -0.87, 29.32], [-2.38, 1.58, 30.01], [-4.35, 5.15, 29.05], [-4.16, 1.18, 29.17], [-4.87, 3.13, 28.88], [-6.06, 0.51, 28.94], [-2.25, 3.56, 46.67], [-9.79, -0.72, 46.68], [-0.9, 5.41, 46.87], [-0.26, 0.72, 46.87], [-11.6, -0.81, 45.27], [-10.13, 1.74, 45.28], [-0.44, 1.23, 44.91], [-0.41, 5.23, 44.9], [-0.88, 7.26, 44.51], [-2.36, 4.77, 44.49], [-10.37, 3.08, 42.92], [-2.54, 7.04, 42.91], [-11.51, 0.96, 42.93], [-0.69, 1.76, 42.93], [-2.36, 4.83, 41.41], [-0.81, 7.26, 41.36], [-0.43, 5.24, 40.96], [-0.43, 1.21, 40.96], [-10.12, 1.62, 40.51], [-0.04, 3.22, 40.55], [-2.12, 3.37, 38.98], [-9.96, -0.57, 38.98], [-0.98, 5.49, 38.98], [-0.15, 0.66, 38.98], [-0.04, 3.22, 37.41], [-10.12, 1.62, 37.45], [-0.43, 1.21, 37.01], [-0.43, 5.24, 37.01], [-0.81, 7.26, 36.6], [-2.36, 4.83, 36.56], [-10.36, 3.08, 35.03], [-2.52, 7.02, 35.03], [-11.5, 0.96, 35.03], [-0.7, 1.76, 35.03], [-2.37, 4.79, 33.39], [-0.84, 7.22, 33.42], [-0.4, 5.21, 33.07], [-0.45, 1.2, 33.07], [-10.12, 1.61, 32.57], [-0.04, 3.21, 32.63], [-2.24, 3.44, 31.29], [-9.9, -0.59, 31.13], [-0.87, 5.4, 31.02], [-0.2, 0.63, 31.13], [-11.46, -0.86, 29.29], [-10.06, 1.74, 29.24], [-0.59, 1.23, 29.18], [-0.43, 5.15, 29.04], [-0.8, 7.25, 28.7], [-2.38, 4.87, 28.68]], "relaxed_positions_A": [[-6.98, 1.35, 6.89], [-9.3, 2.69, 7.49], [-9.3, 0.0, 9.44], [-6.98, 1.34, 11.27], [-9.3, 2.69, 12.2], [-6.98, 1.34, 14.18], [-9.3, 2.69, 15.1], [-9.3, 0.0, 16.96], [-6.98, 1.34, 18.81], [-9.3, 2.69, 19.74], [-6.98, 1.34, 21.71], [-9.32, 2.68, 22.61], [-9.29, -0.06, 24.4], [-7.29, 1.5, 26.17], [-10.46, 3.16, 27.79], [-2.33, 1.35, 6.89], [-4.65, 2.69, 7.49], [-4.65, 0.0, 9.44], [-2.33, 1.34, 11.27], [-4.65, 2.69, 12.2], [-2.33, 1.34, 14.18], [-4.65, 2.69, 15.1], [-4.65, 0.0, 16.96], [-2.33, 1.34, 18.81], [-4.65, 2.69, 19.74], [-2.33, 1.34, 21.71], [-4.64, 2.68, 22.66], [-4.68, 0.07, 24.53], [-2.39, 1.44, 26.68], [-5.01, 2.92, 26.95], [-4.65, 5.38, 6.89], [-6.98, -1.34, 7.49], [-6.97, 4.03, 9.44], [-4.65, 5.37, 11.27], [-6.98, -1.34, 12.2], [-4.65, 5.37, 14.18], [-6.98, -1.34, 15.1], [-6.98, 4.03, 16.96], [-4.65, 5.37, 18.81], [-6.98, -1.34, 19.74], [-4.65, 5.37, 21.71], [-6.95, -1.32, 22.61], [-6.97, 4.06, 24.33], [-4.68, 5.55, 26.19], [-6.6, -0.92, 27.7], [-9.31, -2.68, 6.89], [-0.0, 2.69, 7.49], [-11.63, -4.03, 9.44], [-9.3, -2.69, 11.27], [0.0, 2.69, 12.2], [-9.3, -2.69, 14.18], [0.0, 2.69, 15.1], [0.0, 0.0, 16.96], [-9.3, -2.69, 18.81], [0.0, 2.69, 19.74], [-9.3, -2.69, 21.71], [-0.02, 2.66, 22.67], [-11.63, 3.98, 24.54], [-9.06, -2.84, 26.18], [-10.19, -0.79, 27.69], [-0.0, 5.38, 6.89], [-2.33, 6.72, 7.49], [-2.32, 4.03, 9.44], [-11.63, 1.34, 11.27], [-2.33, 6.71, 12.2], [-11.63, 1.34, 14.18], [-2.33, 6.71, 15.1], [-2.33, 4.03, 16.96], [-11.63, 1.34, 18.81], [-2.33, 6.71, 19.74], [-11.63, 1.34, 21.71], [-2.33, 6.72, 22.66], [-2.35, 4.04, 24.54], [-11.63, 1.18, 26.17], [-2.44, 6.76, 27.69], [-9.99, 3.56, 46.7], [-5.91, 3.31, 46.71], [-8.65, -2.64, 46.89], [-8.01, 0.72, 46.89], [-7.72, 3.22, 45.3], [-6.24, 5.77, 45.3], [-8.19, 1.23, 44.93], [-8.15, -2.83, 44.93], [-8.62, -0.8, 44.53], [-10.11, -3.29, 44.51], [-6.48, -0.95, 42.95], [-10.28, -1.02, 42.93], [-7.62, 4.99, 42.95], [-8.44, 1.76, 42.95], [-10.1, -3.23, 41.43], [-8.56, -0.8, 41.39], [-8.17, -2.82, 40.98], [-8.17, 1.21, 40.98], [-6.24, 5.65, 40.53], [-7.79, 3.22, 40.58], [-9.86, 3.37, 39.01], [-6.08, 3.46, 39.01], [-8.73, -2.57, 39.01], [-7.9, 0.66, 39.01], [-7.79, 3.22, 37.44], [-6.24, 5.65, 37.48], [-8.17, 1.21, 37.03], [-8.17, -2.82, 37.03], [-8.56, -0.8, 36.63], [-10.1, -3.23, 36.59], [-6.48, -0.95, 35.06], [-10.27, -1.03, 35.06], [-7.61, 4.98, 35.06], [-8.45, 1.76, 35.06], [-10.11, -3.23, 33.54], [-8.57, -0.78, 33.45], [-8.18, -2.81, 33.08], [-8.17, 1.23, 33.08], [-6.26, 5.69, 32.65], [-7.78, 3.24, 32.73], [-9.88, 3.39, 31.1], [-6.06, 3.35, 31.17], [-8.67, -2.51, 31.09], [-7.91, 0.78, 31.07], [-7.84, 3.28, 29.71], [-6.3, 5.78, 29.33], [-7.97, 1.36, 29.03], [-8.26, 5.18, 29.06], [-8.52, -0.71, 28.75], [-10.26, -3.38, 29.03], [-6.12, -0.47, 46.7], [-2.03, 7.34, 46.71], [-4.77, 1.39, 46.89], [-4.13, 4.75, 46.89], [-3.84, -0.81, 45.3], [-2.37, 1.74, 45.3], [-4.31, 5.26, 44.93], [-4.28, 1.2, 44.93], [-4.74, 3.23, 44.53], [-6.23, 0.74, 44.51], [-2.61, 3.08, 42.95], [-6.4, 3.01, 42.93], [-3.74, 0.96, 42.95], [-4.56, 5.79, 42.95], [-6.23, 0.8, 41.43], [-4.68, 3.23, 41.39], [-4.3, 1.21, 40.98], [-4.3, 5.24, 40.98], [-2.36, 1.62, 40.53], [-3.91, -0.81, 40.58], [-5.99, -0.66, 39.01], [-2.2, -0.57, 39.01], [-4.85, 1.46, 39.01], [-4.02, 4.69, 39.01], [-3.91, -0.81, 37.44], [-2.36, 1.62, 37.48], [-4.29, 5.24, 37.03], [-4.3, 1.21, 37.03], [-4.68, 3.23, 36.63], [-6.23, 0.8, 36.59], [-2.6, 3.08, 35.06], [-6.39, 2.99, 35.06], [-3.74, 0.96, 35.06], [-4.57, 5.79, 35.06], [-6.23, 0.81, 33.55], [-4.71, 3.24, 33.46], [-4.29, 1.19, 33.1], [-4.33, 5.25, 33.09], [-2.37, 1.73, 32.84], [-3.88, -0.82, 32.7], [-6.07, -0.65, 31.09], [-2.16, -0.7, 31.16], [-4.83, 1.39, 31.16], [-4.13, 4.75, 31.09], [-3.7, -0.88, 29.37], [-2.37, 1.55, 30.06], [-4.36, 5.14, 29.08], [-4.15, 1.18, 29.2], [-4.89, 3.13, 28.91], [-6.06, 0.5, 28.98], [-2.24, 3.56, 46.7], [-9.78, -0.72, 46.71], [-0.89, 5.41, 46.89], [-0.25, 0.72, 46.89], [-11.59, -0.81, 45.3], [-10.12, 1.74, 45.3], [-0.43, 1.23, 44.93], [-0.4, 5.23, 44.93], [-0.87, 7.26, 44.53], [-2.36, 4.77, 44.51], [-10.36, 3.08, 42.95], [-2.53, 7.04, 42.93], [-11.5, 0.96, 42.95], [-0.69, 1.76, 42.95], [-2.35, 4.83, 41.43], [-0.8, 7.26, 41.39], [-0.42, 5.24, 40.98], [-0.42, 1.21, 40.98], [-10.12, 1.62, 40.53], [-0.04, 3.22, 40.58], [-2.11, 3.37, 39.01], [-9.95, -0.57, 39.01], [-0.98, 5.49, 39.01], [-0.15, 0.66, 39.01], [-0.03, 3.22, 37.44], [-10.12, 1.62, 37.48], [-0.42, 1.21, 37.03], [-0.42, 5.24, 37.03], [-0.81, 7.26, 36.63], [-2.35, 4.83, 36.59], [-10.36, 3.08, 35.06], [-2.52, 7.02, 35.06], [-11.49, 0.96, 35.06], [-0.69, 1.76, 35.06], [-2.36, 4.81, 33.45], [-0.81, 7.23, 33.48], [-0.39, 5.22, 33.09], [-0.43, 1.21, 33.09], [-10.11, 1.62, 32.61], [-0.0, 3.21, 32.66], [-2.23, 3.44, 31.3], [-9.87, -0.56, 31.12], [-0.87, 5.39, 31.07], [-0.19, 0.63, 31.17], [-11.44, -0.86, 29.33], [-10.06, 1.73, 29.28], [-0.59, 1.23, 29.19], [-0.43, 5.15, 29.08], [-0.82, 7.23, 28.77], [-2.38, 4.85, 28.74]], "largest_force_eV_per_A": 0.019}, "notes_on_the_results": {"warnings": ["The joined cell has rearranged, moving an atom of Mg in CaMg₂Sb₂ by 1.6 Å, and another search could end elsewhere."]}, "run_times": ["structure search with the learned potential PET-MAD and D3 (225 atoms): 664 s on 16 vCPUs (AMD EPYC).", "r²SCAN+rVV10 potentials and edges of a bulk crystal in our DFT code, 2 runs (5 to 20 atoms): 6 s each on 16 vCPUs (AMD EPYC, Intel Xeon).", "HSE06 band edges of a bulk crystal in our DFT code (5 atoms): 7 s on 16 vCPUs (AMD EPYC).", "HSE06 band edges of a bulk crystal in our DFT code (20 atoms): 8 s on 60 vCPUs (AMD EPYC).", "r²SCAN+rVV10 relaxation of a slab in our DFT code, 5 runs (75 to 225 atoms): 44 to 803 s each on 16 vCPUs (AMD EPYC, Intel Xeon).", "r²SCAN+rVV10 single point of a slab in our DFT code, 5 runs (75 to 225 atoms): 26 to 463 s each on 16 vCPUs (AMD EPYC, Intel Xeon)."]}